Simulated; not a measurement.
{"series": "The (10-10) films of MoP (WC type) whose faces are the two unlike sides of one cut, with the upper ending in P, with H on the upper face", "what_changes": "the thickness", "about": "These values are gathered from the members' own records, and the series may have further members that aren't given here. A pair of members is compared in the methods that have both. The methods disagree on it if two put it in opposite orders, each by more than any stated margin, and it's otherwise too close to tell if one is within that margin. Signs are counted likewise. A percentage is null where the mean size is within the margin. Agreement between methods doesn't show that they're right.", "quantities": [{"quantity": "the ballistic conductance per area along [0001], in 1/(fΩ m²)", "methods_and_checks": ["Plane-wave DFT in VASP, for perfect, free-standing cuts through the crystal, relaxed in r²SCAN, and scaled to each other method's lattice. The cover has one atom in each repeat of the bare film, or 9.7 per nm². It's perfectly ordered, so it changes the bands but scatters nothing. Its atoms lie 3.2 Å apart, in rows that are 3.2 Å apart and run at 0° to [0001] and 90° to [1-210]. PBEsol+SOC has spin–orbit coupling. Sizes are nominal. The ballistic conductance counts the open channels at 300 K, and isn't a resistivity. It hasn't been checked against measurements."], "members": [{"member": "0.84 nm, of Mo3HP3", "r²SCAN": 0.673, "PBEsol": 0.745, "RPBE": 0.699, "PBEsol+SOC": 0.734}, {"member": "1.12 nm, of Mo4HP4", "r²SCAN": 0.475, "PBEsol": 0.507, "RPBE": 0.494, "PBEsol+SOC": 0.501}], "agreement": {"margin": 0.02, "all methods": {"on_each_member's_sign": {"agree": 2, "disagree": 0}, "on_each_pair's_order": {"agree": 1, "disagree": 0}}, "PBEsol against r²SCAN": {"on_each_member's_sign": {"agree": 2, "disagree": 0}, "on_each_pair's_order": {"agree": 1, "disagree": 0}, "mean_difference": 0.052, "mean_absolute_difference_as_percent_of_the_mean_size": 9.1, "mean_absolute_difference_in_changes_between_members_as_percent_of_their_mean_size": 20.2}, "RPBE against r²SCAN": {"on_each_member's_sign": {"agree": 2, "disagree": 0}, "on_each_pair's_order": {"agree": 1, "disagree": 0}, "mean_difference": 0.0225, "mean_absolute_difference_as_percent_of_the_mean_size": 3.9, "mean_absolute_difference_in_changes_between_members_as_percent_of_their_mean_size": 3.5}, "PBEsol+SOC against r²SCAN": {"on_each_member's_sign": {"agree": 2, "disagree": 0}, "on_each_pair's_order": {"agree": 1, "disagree": 0}, "mean_difference": 0.0435, "mean_absolute_difference_as_percent_of_the_mean_size": 7.6, "mean_absolute_difference_in_changes_between_members_as_percent_of_their_mean_size": 17.7}}}, {"quantity": "the ballistic conductance per area along [1-210], in 1/(fΩ m²)", "methods_and_checks": ["Plane-wave DFT in VASP, for perfect, free-standing cuts through the crystal, relaxed in r²SCAN, and scaled to each other method's lattice. The cover has one atom in each repeat of the bare film, or 9.7 per nm². It's perfectly ordered, so it changes the bands but scatters nothing. Its atoms lie 3.2 Å apart, in rows that are 3.2 Å apart and run at 0° to [0001] and 90° to [1-210]. PBEsol+SOC has spin–orbit coupling. Sizes are nominal. The ballistic conductance counts the open channels at 300 K, and isn't a resistivity. It hasn't been checked against measurements."], "members": [{"member": "0.84 nm, of Mo3HP3", "r²SCAN": 0.59, "PBEsol": 0.638, "RPBE": 0.615, "PBEsol+SOC": 0.631}, {"member": "1.12 nm, of Mo4HP4", "r²SCAN": 0.51, "PBEsol": 0.525, "RPBE": 0.511, "PBEsol+SOC": 0.52}], "agreement": {"margin": 0.02, "all methods": {"on_each_member's_sign": {"agree": 2, "disagree": 0}, "on_each_pair's_order": {"agree": 1, "disagree": 0}}, "PBEsol against r²SCAN": {"on_each_member's_sign": {"agree": 2, "disagree": 0}, "on_each_pair's_order": {"agree": 1, "disagree": 0}, "mean_difference": 0.0315, "mean_absolute_difference_as_percent_of_the_mean_size": 5.7, "mean_absolute_difference_in_changes_between_members_as_percent_of_their_mean_size": 41.3}, "RPBE against r²SCAN": {"on_each_member's_sign": {"agree": 2, "disagree": 0}, "on_each_pair's_order": {"agree": 1, "disagree": 0}, "mean_difference": 0.013, "mean_absolute_difference_as_percent_of_the_mean_size": 2.4, "mean_absolute_difference_in_changes_between_members_as_percent_of_their_mean_size": 30.0}, "PBEsol+SOC against r²SCAN": {"on_each_member's_sign": {"agree": 2, "disagree": 0}, "on_each_pair's_order": {"agree": 1, "disagree": 0}, "mean_difference": 0.0255, "mean_absolute_difference_as_percent_of_the_mean_size": 4.6, "mean_absolute_difference_in_changes_between_members_as_percent_of_their_mean_size": 38.8}}}, {"quantity": "the adsorption energy over half a molecule, in eV", "methods_and_checks": ["Plane-wave DFT in VASP, for perfect, free-standing cuts through the crystal, relaxed in r²SCAN, and scaled to each other method's lattice. The cover has one atom in each repeat of the bare film, or 9.7 per nm². It's perfectly ordered, so it changes the bands but scatters nothing. Its atoms lie 3.2 Å apart, in rows that are 3.2 Å apart and run at 0° to [0001] and 90° to [1-210]. PBEsol+SOC has spin–orbit coupling. Sizes are nominal. The ballistic conductance counts the open channels at 300 K, and isn't a resistivity. It hasn't been checked against measurements."], "members": [{"member": "0.84 nm, of Mo3HP3", "r²SCAN": -0.34, "PBEsol": -0.38, "RPBE": -0.2}, {"member": "1.12 nm, of Mo4HP4", "r²SCAN": -0.34, "PBEsol": -0.39, "RPBE": -0.19}], "agreement": {"margin": 0.03, "all methods": {"on_each_member's_sign": {"agree": 2, "disagree": 0}, "on_each_pair's_order": {"agree": 0, "disagree": 0, "too_close_to_tell": 1}}, "PBEsol against r²SCAN": {"on_each_member's_sign": {"agree": 2, "disagree": 0}, "on_each_pair's_order": {"agree": 0, "disagree": 0, "too_close_to_tell": 1}, "mean_difference": -0.045, "mean_absolute_difference_as_percent_of_the_mean_size": 13.2, "mean_absolute_difference_in_changes_between_members_as_percent_of_their_mean_size": null}, "RPBE against r²SCAN": {"on_each_member's_sign": {"agree": 2, "disagree": 0}, "on_each_pair's_order": {"agree": 0, "disagree": 0, "too_close_to_tell": 1}, "mean_difference": 0.145, "mean_absolute_difference_as_percent_of_the_mean_size": 42.6, "mean_absolute_difference_in_changes_between_members_as_percent_of_their_mean_size": null}}}]}